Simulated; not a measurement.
{"formula": "La2Pd9Al16", "space_group": "Immm", "property": "Bader charges", "method": {"name": "r²SCAN, with Bader's analysis of the density", "program": "our DFT code", "known_error": "In our tests on over 100 crystals, our DFT code's and VASP's mean charges of an element differed by 0.01 e in the median, and by about 0.3 e at most, in perchlorates, where our DFT code's match a calculation with all the electrons."}, "notes": ["Sites are numbered by element in the order of the structure's list, and are given only where an element's atoms differ by 0.05 e or more.", "A Bader charge is not an oxidation state: in a salt it's usually smaller, and in an alloy it also counts how the atoms share the space.", "Our own script averages the atoms' charges, and gives any maximum of the density on a bond between two like atoms of a non-metal or metalloid to those atoms.", "Electrons between the atoms, as in an electride, count as an atom's unless the density has a maximum there."], "structure": {"cell": {"a": 4.199, "b": 11.779, "c": 18.408}, "sites": [["La", "4i", 0, 0, 0.23], ["Pd", "2a", 0, 0, 0], ["Pd", "4h", 0, 0.2639, 0.5], ["Pd", "4j", 0.5, 0, 0.3785], ["Pd", "8l", 0, 0.3125, 0.3402], ["Al", "4g", 0, 0.3824, 0], ["Al", "4j", 0.5, 0, 0.0853], ["Al", "8l", 0, 0.1198, 0.3957], ["Al", "8l", 0, 0.1724, 0.0805], ["Al", "8l", 0, 0.3055, 0.2033]], "relaxed_in": "r²SCAN", "starting_structure": "a guess, made by putting other elements into another crystal's structure, and relaxing or resizing it with learned potentials"}, "values": {"mean_charges_e": {"La": 1.49, "Pd": -2.98, "Al": 1.49}, "charges_of_unlike_sites_e": {"Pd1": -3.14, "Pd2": -2.34, "Pd3": -3.37, "Pd4": -3.06, "Al1": 1.39, "Al2": 1.45, "Al3": 1.64, "Al4": 1.55, "Al5": 1.34}, "mean_basin_volumes_Å3": {"La": 22.1, "Pd": 29.4, "Al": 9.2}}, "ground_state": {"method": "r²SCAN", "program": "our DFT code", "energy_above_hull_meV_per_atom": 0, "magnetic_order": "none"}, "run_times": {"this_property": ["Our DFT code, r²SCAN single point with Bader charges (27 atoms, 216 k-points): 26 s on 16 vCPUs (AMD EPYC)."]}}